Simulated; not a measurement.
{"formula": "Fr2TeS2", "space_group": "Cmc2_1", "property": "band gap", "method": {"name": "HSE06, without phonons or spin–orbit coupling, but for the values that name the coupling", "program": "dft", "known_error": "In our tests on 150 semiconductors to which it gave 1 to 4 eV, HSE06 missed the measured gap by 0.3 eV on average, and was up to about 1 eV too narrow in ionic ones."}, "notes": ["HSE06's band edges were sought on its k-mesh, at points where the ground state's bands lie at or near their edges, and where its own levels pointed to a narrower gap. So a place that symmetry doesn't fix is usually taken from those bands, and is only rough.", "The change that spin–orbit coupling makes to the gap is from HSE06 made self-consistent with it.", "In our tests on 16 gaps under 4 eV, HSE06 with the coupling was 0.2 eV narrower than measured on average, and it can be 1 eV narrower in an ionic crystal.", "Coordinates of k are in the reciprocal axes of the conventional cell.", "The remaining notes are on the crystal's structure and ground state.", "Nearly all the compounds of Fr from which the hull is built are copies of like elements' compounds, so a missing competing phase is likelier than usual."], "values": {"band_gap_eV": 2.12, "gap_type": "indirect, but nearly direct", "valence_top_at": "zone-boundary point k = (0, 1, 0)", "conduction_bottom_at": "near k = (0, 0.67, 0)", "least_direct_gap_eV": 2.14, "least_direct_gap_at": "zone-boundary point k = (0, 1, 0)", "band_gap_with_spin_orbit_eV": 2.07, "gap_type_with_spin_orbit": "indirect", "least_direct_gap_with_spin_orbit_eV": 2.1}, "structure": {"cell": {"a": 7.781, "b": 11.631, "c": 8.235}, "sites": [["Fr", "4a", 0, 0.0667, 0], ["Fr", "4a", 0, 0.3994, 0.1955], ["Te", "4a", 0, 0.2799, 0.6545], ["S", "8b", 0.2369, 0.3318, 0.8293]], "relaxed_in": "r²SCAN+rVV10", "starting_structure": "a guess, made by putting other elements into another crystal's structure, with its cell estimated from like compounds, by learned potentials and a fit to DFT's volumes"}, "ground_state": {"method": "r²SCAN+rVV10", "program": "dft", "energy_above_hull_meV_per_atom": 0, "band_gap_eV": 1.53, "band_gap_with_spin_orbit_eV": 1.49, "magnetic_order": "none"}, "notes_on_the_results": {"notes": ["At their nearest, the two edges' k-points lie 0.18 Å⁻¹ apart."]}, "run_times": {"this_property": ["HSE06 single point with band energies (10 atoms, 36 k-points, bands at 4 k-points): 35 s on 32 vCPUs (Intel Xeon).", "HSE06 single point with band energies (10 atoms, 16 k-points, bands at 2 k-points): 25 s on 16 vCPUs (Intel Xeon).", "HSE06+SOC single point with band energies (10 atoms, 16 k-points, bands at 2 k-points): 11 min on 32 vCPUs (Intel Xeon).", "Together these used 6.3 vCPU-hours."]}}